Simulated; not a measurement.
{"property": "ideal compressive strength", "host": "PtAl2", "host_structure": "fluorite-type", "load": "compression along [1 0 0]", "series": ["Ideal strengths of fluorite-type PtAl2", "The ideal strength of fluorite-type crystals in compression along [1 0 0]"], "definition": "The crystal is shortened along [1 0 0], which is z, with its atoms and the other five stresses relaxed. The stress and strain along z count as positive in compression. The x axis is along [0 1 0]. The ideal strength is the first peak of the true stress against the engineering strain, along a path that keeps the cell's periodicity and the symmetry that the load leaves. It is an upper bound for a crystal with no defects, and real ones usually fail far below it.", "method": "r²SCAN, PBEsol and RPBE each relaxed the crystal and followed its own path, in VASP 6.6.1 (a patched build), in a cell of 3 atoms with 2,744 k-points and Methfessel–Paxton smearing of 0.2 eV. All values are from plane waves to 600 eV and the PAW datasets Pt_sv_GW and Al. Stresses were corrected for the basis's Pulay stress. An optimiser of ours relaxed whatever the load's symmetry leaves free, until what was left should change the stress by about 1% or 0.02 GPa, though a point, even the peak, can be some 6% high where the crystal is about to give way. A fall of under 2% or 0.12 GPa isn't counted as a peak. The peak is the highest calculated point, so its strain can be off by half a step, and its stress can be about 2% low. The runs had no spin, and at the highest stress a start from parallel moments found no lower state. r²SCAN's path was tested near its highest stress, and further back if it was unstable there. The test took the phonons by finite displacements (Phonopy), at the 8 wavevectors of a supercell of 24 atoms with 216 k-points, and long waves in every direction from the elastic constants under that stress. It misses instabilities at other wavevectors, and any that has healed by that strain. Wavevectors are in the conventional cell's reciprocal vectors. A long wave's stiffness isn't given where a phonon at Γ is imaginary. There is no spin–orbit coupling, zero-point motion or temperature.", "known_errors": "Values of this sort haven't been checked against measurements. In a sample of cases, a finer k-mesh with less smearing moved most peaks by under 1%, but several metals' by up to 7%. Where a curve pauses, the mesh can also decide whether that pause counts as the first peak, and so change the value severalfold. Single points in a second code, our DFT code, on the same structures gave most peak stresses within 2%, and all over 1 GPa within 6%. A metal's first slope is less certain than its peak. ", "peak_stress_GPa": {"r2SCAN": null, "PBEsol": null, "RPBE": null}, "agreement": "Fewer than two methods gave a value.", "strain_at_the_peak_percent": {"r2SCAN": null, "PBEsol": null, "RPBE": null}, "how_the_path_ends": {"r2SCAN": "The stress hadn't clearly fallen at a strain of 30.0%, where the path was ended. Its highest was 111.2 GPa.", "PBEsol": "The stress hadn't clearly fallen at a strain of 30.0%, where the path was ended. Its highest was 108.0 GPa.", "RPBE": "The stress hadn't clearly fallen at a strain of 30.0%, where the path was ended. Its highest was 98.0 GPa."}, "earlier_instability": "In r²SCAN the path becomes unstable at about 10.1% strain and 15.3 GPa, which is 14% of its highest stress, by a long elastic wave that runs along about (0, 0, 1) in x, y and z and moves the atoms along (1, 0, 0). Beyond that the crystal would leave this path. It may fail there, or turn into a less symmetric form that carries more, which wasn't followed.", "unstrained_crystal": {"space_group": "Fm-3m (225)", "conventional_cell_to_which_the_indices_refer": {"r2SCAN": {"a_ang": 5.899}, "PBEsol": {"a_ang": 5.896}, "RPBE": {"a_ang": 5.977}}, "modulus_under_this_load_from_the_elastic_constants_r2SCAN_GPa": 100, "the_same_from_a_parabola_through_the_path's_first_three_points_r2SCAN_GPa": 100, "structure_r2SCAN": {"cell_ang": [[2.949, 2.949, 0.0], [0.0, 2.949, 2.949], [2.949, 0.0, 2.949]], "atoms_ang": ["Pt 0.000 0.000 0.000", "Al 1.475 1.475 1.475", "Al 4.424 4.424 4.424"]}}, "path_r2SCAN": {"columns": ["strain_percent", "stress_GPa", "energy_meV_per_atom", "volume_change_percent", "strain_along_x_percent", "strain_along_y_percent", "the_Al–Al_bond_that_stretches_most_ang"], "rows": ["0.0 | 0.0 | 0.0 | 0.0 | 0.0 | 0.0 | 2.949", "0.8 | 0.82 | 0.3 | -0.2 | 0.3 | 0.3 | 2.959", "2.0 | 2.13 | 2.2 | -0.5 | 0.8 | 0.8 | 2.972", "4.0 | 4.55 | 9.4 | -1.0 | 1.5 | 1.5 | 2.995", "6.0 | 7.63 | 22.8 | -1.7 | 2.3 | 2.3 | 3.017", "8.0 | 11.3 | 43.9 | -2.4 | 3.0 | 3.0 | 3.038", "10.0 | 15.1 | 73.9 | -3.0 | 3.8 | 3.8 | 3.061", "12.0 | 19.7 | 114.2 | -3.7 | 4.6 | 4.6 | 3.085", "14.0 | 25.2 | 166.9 | -4.6 | 5.3 | 5.3 | 3.106", "16.0 | 31.0 | 233.8 | -5.4 | 6.1 | 6.1 | 3.13", "18.0 | 37.3 | 316.3 | -6.1 | 7.0 | 7.0 | 3.157", "20.0 | 44.7 | 417.6 | -6.7 | 8.0 | 8.0 | 3.186", "22.0 | 54.0 | 541.5 | -7.6 | 8.8 | 8.8 | 3.21", "24.0 | 65.1 | 692.8 | -8.6 | 9.7 | 9.7 | 3.235", "26.0 | 78.6 | 878.4 | -9.7 | 10.4 | 10.4 | 3.257", "28.0 | 94.1 | 1103.8 | -10.9 | 11.2 | 11.2 | 3.281", "30.0 | 111.2 | 1376.7 | -12.0 | 12.1 | 12.1 | 3.307"]}, "tests_of_stability_r2SCAN": {"columns": ["strain_percent", "lowest_phonon", "stiffness_of_the_softest_long_wave_GPa"], "rows": ["8.0 | 1.64 THz at q = (0.5, 0.5, -0.5) | 18.1", "10.0 | 1.42 THz at q = (0.5, 0.5, -0.5) | 0.8", "12.0 | 1.12 THz at q = (0.5, 0.5, -0.5) | -17.6", "20.0 | 2.80i THz at q = (0, 1, 0) | -137.5", "30.0 | 9.14i THz at q = (0, 1, 0) | –"]}, "path_PBEsol_strain_percent_and_stress_GPa": "0.0 0.01; 0.8 0.79; 2.0 2.02; 4.0 4.33; 6.0 7.29; 8.0 10.7; 10.0 14.5; 12.0 18.9; 14.0 24.1; 16.0 29.9; 18.0 36.0; 20.0 43.2; 22.0 52.1; 24.0 62.8; 26.0 76.0; 28.0 91.2; 30.0 108.0", "path_RPBE_strain_percent_and_stress_GPa": "0.0 -0.01; 0.8 0.68; 2.0 1.77; 4.0 3.8; 6.0 6.4; 8.0 9.46; 10.0 12.8; 12.0 16.7; 14.0 21.3; 16.0 26.5; 18.0 31.9; 20.0 38.6; 22.0 46.7; 24.0 56.4; 26.0 68.6; 28.0 82.4; 30.0 98.0", "at_the_highest_stress_r2SCAN": {"space_group": "I4/mmm (139)", "stresses_xx_yy_zz_yz_xz_xy_GPa_tension_positive": [-0.23, -0.23, -111.2, 0.0, 0.0, 0.0], "bonds_in_the_cell_with_their_lengths_unstrained_and_here_ang": ["4 Al–Al: 2.95 to 3.31", "8 Pt–Al: 2.55 to 2.56", "2 Al–Al: 2.95 to 2.06"], "structure": {"cell_ang": [[3.307, 3.307, 0.0], [0.0, 3.307, 2.065], [3.307, 0.0, 2.065]], "atoms_ang": ["Pt 0.000 0.000 0.000", "Al 1.654 1.654 1.032", "Al 4.961 4.961 3.097"]}}, "run_times": ["r²SCAN relaxation of the crystal, in VASP (3 atoms): 270 s on 16 vCPUs (AMD EPYC).", "r²SCAN relaxations along the path, in VASP (3 atoms): 842 s on 16 vCPUs (Intel Xeon).", "r²SCAN single point at the peak, and a trial of moments, in VASP (3 atoms): 249 s on 16 vCPUs (AMD EPYC).", "r²SCAN phonons and stiffness of the unstrained crystal, in VASP (24 atoms): 1,418 s on 32 vCPUs (AMD EPYC).", "r²SCAN phonons and stiffness of the strained crystal, in VASP, 5 runs (24 atoms): 1,305 to 2,145 s each on 32 vCPUs (AMD EPYC, Intel Xeon).", "PBEsol relaxation of the crystal, in VASP (3 atoms): 20 s on 16 vCPUs (Intel Xeon).", "PBEsol relaxations along the path, in VASP (3 atoms): 298 s on 16 vCPUs (AMD EPYC).", "RPBE relaxation of the crystal, in VASP (3 atoms): 33 s on 16 vCPUs (AMD EPYC).", "RPBE relaxations along the path, in VASP (3 atoms): 364 s on 16 vCPUs (Intel Xeon)."]}